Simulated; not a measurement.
{"formula": "Sc5Mn2C7", "space_group": "Cmmm", "property": "magnetic ground state among collinear orders", "method": {"name": "r²SCAN", "program": "dft", "known_error": "On metals of V to Ni other than oxides and halides in our tests, it told rightly whether a magnet has a net moment or is an antiferromagnet in 82 of 96, made strong magnets' net moments 14% too large on average, and gave moments to 13 of 22 that have no magnetic order. Its competing phases and elements may have used one too. Put on one zero, their energies agreed within 0.13 meV per atom in nine of ten, but about one magnetic run in fifty ended in another state."}, "notes": ["The moments are spins alone, and a site's is that within a sphere whose radius is about 0.4 of its atom's shortest bond.", "A label such as C4 counts that element's sites, in the structure's order.", "Plain r²SCAN's moments in the antiferromagnetic metals that we tested were about right where the measured ones are large, but 1 to 2 μB too high where those are about 2 μB or less. Plain r²SCAN also gives moments, small or large, to many metals that have no magnetic order."], "caution": "Some of these results are doubtful; see the notes after them.", "values": {"magnetic_order": "antiferromagnetic", "kind_of_order_is_decided_in_this_method": true, "net_moment_μB_per_formula_unit": 0.0, "site_moments_μB": {"Mn": [2.0, -2.0], "C4": [0.11, -0.11]}, "list_of_orders": [{"order": "the ground state's order (spins opposed in none of the Mn–Mn pairs at 3.22 Å, all at 3.87 Å and all at 5.71 Å)", "energy_meV_per_magnetic_atom": -106}, {"order": "spins opposed in none of the Mn–Mn pairs at 3.22 Å, all at 3.87 Å and none at 5.71 Å", "energy_meV_per_magnetic_atom": -98}, {"order": "spins opposed in half of the Mn–Mn pairs at 3.22 Å, all at 3.87 Å and all at 5.71 Å", "energy_meV_per_magnetic_atom": -64}, {"order": "spins opposed in half of the Mn–Mn pairs at 3.22 Å, all at 3.87 Å and none at 5.71 Å", "energy_meV_per_magnetic_atom": -61}, {"order": "spins opposed in all of the Mn–Mn pairs at 3.22 Å, all at 3.87 Å and all at 5.71 Å", "energy_meV_per_magnetic_atom": -17.6}, {"order": "parallel spins (1.3 μB on Mn)", "energy_meV_per_magnetic_atom": 0}]}, "structure": {"cell": {"a": 7.55, "b": 13.481, "c": 3.241}, "sites": [["Sc", "2a", 0, 0, 0], ["Sc", "8q", 0.213, 0.3688, 0.5], ["Mn", "4i", 0, 0.2116, 0], ["C", "2b", 0.5, 0, 0], ["C", "4e", 0.25, 0.25, 0], ["C", "4g", 0.3228, 0, 0], ["C", "4j", 0, 0.1225, 0.5]], "relaxed_in": "r²SCAN", "starting_structure": "a guess, made by putting other elements into another crystal's structure, and relaxing or resizing it with learned potentials"}, "ground_state": {"method": "r²SCAN", "program": "dft", "energy_above_hull_meV_per_atom": 19}, "notes_on_the_results": {"notes": ["By their coarse meshes of k-points, the list's energies can be several meV off.", "Spins are parallel out to 3.24 Å, and opposed in all of the Mn–Mn pairs at 3.91 Å and in all at 5.08 Å. The spins form alternating (110) layers, 2.8 to 3.8 Å apart.", "This is the lowest state found from 21 collinear starts. The list's distances and energies, per Mn, are from rougher runs with fewer k-points, on the structure relaxed from parallel spins. With the two compared states relaxed and with the full k-points, this state lies 130 meV per Mn below parallel spins. The list leaves out further states, from −46 up."]}}